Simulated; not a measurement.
{"material": "amorphous Si₈₈Sc₁₂ oxide", "family": "silicate, aluminate and oxynitride glasses", "design": {"Al": 0, "Mg": 0, "Sr": 0, "La": 0, "Y": 0, "Sc": 12, "Ta": 0, "Ti": 0, "nitrogen": 0}, "nominal_atomic_percent": {"Si": 29.93, "Sc": 4.08, "O": 65.99}, "method": "One small cell of this glass, which a learned potential quenched from the melt. r²SCAN in the DFT code relaxed the atoms without spin, in a cell whose volume the potential had set, and HSE06 was run on the result. A gap lies between a cell's highest filled and lowest empty levels at Γ, so tail and defect states count. The formation energy is from the elements' crystals and O₂ and N₂ molecules, with no correction. The quench is many orders of magnitude faster than any real melt's, and the glass has no hydrogen or pores, so a deposited film may be denser or lighter. This composition may crystallise or unmix when it is really melted.", "check_against_measurements": "None of these values has been checked against measurements.", "atoms_in_the_cell": {"O": 54, "Sc": 4, "Si": 24}, "shows_crystalline_order": false, "formation_energy_ev_per_atom": -3.01, "r2scan_gap_ev": 5.105, "hse06_gap_ev": 6.384, "relaxation": {"converged": true, "steps": 7, "energy_change_ev": -0.056, "largest_force_left_ev_per_angstrom": 0.048}, "structure_from_the_learned_potential": {"cubic_cell_side_angstrom": 10.707, "positions_angstrom": {"O": [[7.942, 9.524, 1.579], [5.019, 6.551, 2.828], [5.351, 1.331, 6.325], [8.046, 8.307, 7.957], [0.044, 8.442, 0.477], [9.399, 10.426, 10.23], [3.212, 3.834, 9.723], [3.562, 5.957, 5.031], [5.109, 1.295, 3.178], [3.046, 8.018, 3.571], [6.76, 3.071, 2.256], [7.212, 3.773, 10.386], [1.263, 6.795, 2.029], [3.121, 5.953, 7.998], [1.107, 4.199, 8.197], [9.702, 1.606, 4.536], [0.419, 0.253, 1.43], [1.889, 2.403, 0.857], [9.87, 8.31, 2.927], [10.326, 9.911, 5.719], [8.146, 5.231, 3.551], [4.871, 9.375, 2.483], [7.383, 7.765, 3.54], [7.633, 1.283, 0.577], [6.895, 9.701, 9.945], [9.067, 3.498, 1.49], [3.439, 0.584, 8.227], [2.897, 0.316, 2.175], [1.254, 1.96, 3.372], [10.447, 4.098, 3.525], [5.579, 4.503, 7.742], [9.636, 6.052, 1.603], [8.512, 6.863, 5.716], [6.13, 5.915, 5.058], [1.293, 10.379, 9.735], [3.015, 3.041, 6.817], [8.323, 10.152, 4.072], [4.768, 3.973, 3.661], [5.585, 7.705, 8.534], [4.441, 2.836, 1.199], [8.137, 0.657, 6.358], [6.839, 2.091, 8.171], [8.59, 5.68, 8.037], [1.681, 9.713, 7.254], [3.663, 10.459, 4.687], [1.01, 1.568, 7.838], [3.501, 7.468, 0.99], [10.39, 7.748, 7.325], [1.709, 5.993, 10.19], [6.157, 10.081, 7.522], [4.06, 8.165, 6.162], [2.892, 4.858, 1.44], [1.468, 7.823, 5.521], [0.643, 3.174, 5.749]], "Sc": [[4.827, 6.387, 7.252], [7.363, 4.133, 8.514], [4.145, 10.246, 6.536], [4.613, 2.668, 7.786]], "Si": [[8.364, 8.95, 3.019], [6.667, 8.872, 8.565], [4.134, 10.701, 3.18], [1.448, 2.994, 7.128], [8.891, 7.074, 7.305], [4.178, 7.902, 2.42], [9.326, 4.727, 2.523], [7.661, 2.881, 0.926], [0.142, 10.034, 0.114], [0.562, 8.796, 6.455], [9.172, 0.228, 5.185], [7.938, 10.44, 0.24], [3.09, 3.468, 0.625], [4.843, 5.526, 4.078], [6.732, 0.897, 7.083], [0.152, 2.723, 4.286], [10.524, 7.42, 1.736], [1.845, 0.255, 8.329], [7.595, 6.443, 4.463], [5.24, 2.789, 2.623], [1.598, 1.23, 1.972], [2.345, 6.308, 0.944], [2.992, 7.539, 5.098], [2.267, 5.042, 8.973]]}}, "structure_relaxed_by_dft": {"cubic_cell_side_angstrom": 10.707, "positions_angstrom": {"O": [[7.948, 9.524, 1.567], [5.013, 6.554, 2.833], [5.38, 1.302, 6.306], [8.075, 8.318, 7.958], [0.022, 8.456, 0.472], [9.395, 10.449, 10.221], [3.174, 3.846, 9.751], [3.581, 5.962, 5.045], [5.092, 1.295, 3.204], [3.047, 8.022, 3.575], [6.738, 3.069, 2.26], [7.18, 3.765, 10.39], [1.265, 6.826, 2.025], [3.128, 5.938, 8.014], [1.084, 4.219, 8.194], [9.728, 1.592, 4.54], [0.415, 0.254, 1.431], [1.866, 2.405, 0.865], [9.864, 8.303, 2.92], [10.326, 9.877, 5.717], [8.176, 5.244, 3.555], [4.866, 9.375, 2.487], [7.382, 7.772, 3.53], [7.622, 1.284, 0.576], [6.903, 9.707, 9.935], [9.036, 3.499, 1.496], [3.422, 0.586, 8.179], [2.895, 0.313, 2.175], [1.273, 1.955, 3.381], [10.452, 4.081, 3.51], [5.59, 4.484, 7.744], [9.653, 6.041, 1.593], [8.503, 6.888, 5.713], [6.147, 5.908, 5.048], [1.283, 10.403, 9.73], [3.021, 3.079, 6.848], [8.331, 10.155, 4.062], [4.771, 3.977, 3.672], [5.616, 7.694, 8.528], [4.405, 2.847, 1.224], [8.169, 0.641, 6.36], [6.865, 2.079, 8.154], [8.554, 5.672, 8.016], [1.659, 9.701, 7.265], [3.647, 10.451, 4.697], [1.011, 1.578, 7.823], [3.506, 7.475, 0.994], [10.404, 7.709, 7.326], [1.71, 6.013, 10.187], [6.182, 10.078, 7.521], [4.063, 8.157, 6.178], [2.854, 4.871, 1.461], [1.473, 7.813, 5.524], [0.65, 3.187, 5.749]], "Sc": [[4.828, 6.375, 7.286], [7.381, 4.114, 8.514], [4.168, 10.227, 6.537], [4.644, 2.66, 7.729]], "Si": [[8.368, 8.95, 3.008], [6.689, 8.867, 8.558], [4.121, 10.697, 3.189], [1.45, 3.013, 7.137], [8.891, 7.068, 7.305], [4.172, 7.903, 2.423], [9.331, 4.723, 2.519], [7.637, 2.88, 0.927], [0.132, 10.048, 0.108], [0.562, 8.77, 6.462], [9.193, 0.209, 5.183], [7.937, 10.445, 0.232], [3.054, 3.484, 0.645], [4.848, 5.534, 4.083], [6.757, 0.886, 7.076], [0.166, 2.718, 4.287], [10.517, 7.424, 1.725], [1.834, 0.261, 8.313], [7.604, 6.456, 4.457], [5.219, 2.791, 2.63], [1.594, 1.232, 1.971], [2.344, 6.324, 0.943], [3.003, 7.541, 5.106], [2.251, 5.044, 8.98]]}}, "run_times": ["a learned potential's quench at 7 K/ps in LAMMPS, 4 melts to a run, 4 runs (400 atoms): 3,556 to 4,234 s each on 4 vCPUs (AMD EPYC).", "a learned potential's quench of 6 small cells in LAMMPS (82 atoms): 193 s on 4 vCPUs (AMD EPYC).", "r²SCAN relaxation, 6 runs (80 to 82 atoms): 35 to 86 s each on 16 vCPUs (Intel Xeon).", "r²SCAN single point, 6 runs (80 to 82 atoms): 8 to 20 s each on 16 vCPUs (Intel Xeon).", "HSE06 single point, 6 runs (80 to 82 atoms): 18 to 36 s each on 16 vCPUs (Intel Xeon)."]}